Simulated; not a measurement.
{"series": "A film of polar (Pca2₁) HfO₂ (001), 8 cation planes thick, at the polar bulk's lattice, between Si-ended WSi₂(001) electrodes, polarised upwards, with one O moved from the film's outermost layer into the electrode", "what_changes": "the defect's depth, from the bottom", "about": "These values are gathered from the members' own records, and the series may have further members that aren't given here. A pair of members is compared in the methods that have both. The methods disagree on it if two put it in opposite orders, each by more than any stated margin, and it's otherwise too close to tell if one is within that margin. Signs are counted likewise. A percentage is null where the mean size is within the margin. Agreement between methods doesn't show that they're right.", "quantities": [{"quantity": "the energy to make the defect, in eV", "methods_and_checks": ["Each is a shorted, periodic stack at 0 K, relaxed in r²SCAN+rVV10 in VASP from one domain, with interfaces that the learned potential PET-MAD proposed. The other methods are single points on that structure. The electrodes are strained onto the film, by amounts and in cells that can differ between members. An alloy is one ordered arrangement. A stack with an electrode of pure Fe, Co or Ni has collinear spin, and any other has no spin, even if it's magnetic. A defect can trade electrons with the electrodes, and a charged one is then a sheet of charge, which can cost more than a dilute one would. Against measurements of which electrode takes more oxygen from Hf₀.₅Zr₀.₅O₂, three of four pairs are in the right order, which just misses our mark. TiN rightly comes before RuO₂, Mo and Pt, but W wrongly comes after Pt, by 0.3 eV (9%). Faces of nearly the same energy can have very different barriers, and the search can miss a lower one. Between HfO₂, Hf₀.₅Zr₀.₅O₂ and ZrO₂ on one electrode, beyond the usual shift between those films, 30% of the barriers differed by over 0.25 eV (14% of their mean), and the worst by 2.5 eV, which can reverse the change on switching. So such a difference may come from the face that was found, and not from the film or electrode."], "members": [{"member": "at the bottom face", "note": "There is one in 52 Å², and the emptied site is -1.7 Å above the bottom cation plane and the atom is -4.9 Å above the bottom cation plane. It has doubts on a distorted electrode.", "r²SCAN+rVV10": 4.0, "PBEsol": 3.61, "LDA": 3.49, "RPBE": 3.74}, {"member": "at the top face", "note": "There is one in 52 Å², and the emptied site is 17.6 Å above the bottom cation plane and the atom is 21.8 Å above the bottom cation plane.", "r²SCAN+rVV10": 4.76, "PBEsol": 4.18, "LDA": 4.02, "RPBE": 4.51}], "agreement": {"margin": 0.05, "all methods": {"on_each_member's_sign": {"agree": 2, "disagree": 0}, "on_each_pair's_order": {"agree": 1, "disagree": 0}}, "PBEsol against r²SCAN+rVV10": {"on_each_member's_sign": {"agree": 2, "disagree": 0}, "on_each_pair's_order": {"agree": 1, "disagree": 0}, "mean_difference": -0.485, "mean_absolute_difference_as_percent_of_the_mean_size": 11.1, "mean_absolute_difference_in_changes_between_members_as_percent_of_their_mean_size": 25.0}, "LDA against r²SCAN+rVV10": {"on_each_member's_sign": {"agree": 2, "disagree": 0}, "on_each_pair's_order": {"agree": 1, "disagree": 0}, "mean_difference": -0.625, "mean_absolute_difference_as_percent_of_the_mean_size": 14.3, "mean_absolute_difference_in_changes_between_members_as_percent_of_their_mean_size": 30.3}, "RPBE against r²SCAN+rVV10": {"on_each_member's_sign": {"agree": 2, "disagree": 0}, "on_each_pair's_order": {"agree": 1, "disagree": 0}, "mean_difference": -0.255, "mean_absolute_difference_as_percent_of_the_mean_size": 5.8, "mean_absolute_difference_in_changes_between_members_as_percent_of_their_mean_size": 1.3}}}]}